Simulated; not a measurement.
{"formula": "Rb4RhGeCl12", "space_group": "P4/mmm", "property": "magnetic ordering temperature, exchange couplings and magnons", "method": {"name": "r²SCAN+rVV10 fit to collinear orders' energies, with a classical Monte Carlo", "program": "The DFT code and UppASD 6.0.2", "known_error": "On insulators in our tests, it came within a quarter of the measured ordering temperature for 8 of 17, and was mostly too high."}, "notes": ["The couplings are from the energies of collinear orders, with the relaxed crystal held. 10 runs were made, in cells of up to 36 atoms. The k-meshes have 18 to 27 points.", "The Curie–Weiss temperature is much rougher than an ordering temperature, and can have the wrong sign where couplings compete.", "A coupling's neighbours are the number of such pairs that an atom of its first site has, on average.", "With the same couplings, quantum spins S would have mean-field and Curie–Weiss temperatures (S + 1)/S times as large as these classical ones.", "The remaining notes are on the crystal's structure and ground state.", "Without a U, the gap in r²SCAN+rVV10 of a compound with moments on an open d shell can be several times too narrow.", "r²SCAN+rVV10 can choose the wrong magnetic order, or give one to a crystal that really has none."], "caution": "Some of these results are doubtful; see the notes after them.", "structure": {"cell": {"a": 6.862, "c": 10.001}, "sites": [["Rb", "4i", 0, 0.5, 0.2522], ["Rh", "1a", 0, 0, 0], ["Ge", "1d", 0.5, 0.5, 0.5], ["Cl", "2g", 0, 0, 0.2352], ["Cl", "2h", 0.5, 0.5, 0.268], ["Cl", "4j", 0.2385, 0.2385, 0], ["Cl", "4k", 0.263, 0.263, 0.5]], "relaxed_in": "r²SCAN+rVV10", "starting_structure": "a guess, made by putting other elements into another crystal's structure, and relaxing or resizing it with learned potentials"}, "values": {"neel_temperature_K": 20, "mean_field_temperature_K": 48, "curie_weiss_temperature_K": -48, "model_keeps_the_order": true, "magnon_bandwidth_meV": 25, "fastest_magnon_speed_km_per_s": 18, "mean_spins_with_what_they_induce_μB": {"Rh": 1.0}, "chief_couplings": [{"pair": "Rh–Rh", "distance_Å": 6.86, "neighbours": 4, "spins": "opposed", "J_meV": -3.13}]}, "ground_state": {"method": "r²SCAN+rVV10", "program": "dft", "energy_above_hull_meV_per_atom": 0, "magnetic_order": "antiferromagnetic"}, "notes_on_the_results": {"notes": ["They are fitted to E = −Σ J e·e over pairs of unit vectors, so a positive J favours parallel spins. There are 2 couplings, out to 10.0 Å, which take in those of longer bonds. Of the couplings, 1 is too small to tell from none, and taken as none. The fit misses the energies by 0.05 meV per spin, where those energies span 13 meV per spin.", "All of one atom's couplings add up to: Rh +12.5 meV. In such a sum each counts as positive where it favours this order. In the model, parallel spins lie 13 meV per spin above this order, with the structure held.", "In the model this order is stable against every small turn, so no spiral, canting or other order lies lower.", "In one direction its order has next to no stiffness, since its layers or chains are hardly coupled or since couplings cancel, and a lone layer or chain of such spins never quite orders. So the Monte Carlo's figure is only an estimate: the temperature at which the order spreads across the finite sample that was simulated, or across one of its layers. Whether and where the real crystal orders would depend on its anisotropy and on quantum fluctuations, which are left out.", "The magnons are from linear spin-wave theory without anisotropy. The long waves' speed in the slowest direction couldn't be settled.", "The remaining notes are on the crystal's structure and ground state.", "The ground state leaves out spin–orbit coupling, which is strong on Rh, and can change or remove the moments, and with them the order and any gap."]}, "run_times": {"this_property": ["r²SCAN+rVV10 single point, 10 runs (36 atoms, spin-polarised): from 13 s (18 k-points) to 31 s (24 k-points) on 16 vCPUs, summing to 3.4 min.", "UppASD, classical Heisenberg Monte Carlo temperature scan with the model's ground state and spin waves (2 spins and 4 couplings per cell, supercells of some thousands of spins): 21 s on 16 vCPUs (Intel Xeon).", "Together these used 59 vCPU-minutes."]}}